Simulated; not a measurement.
{"reaction": "Sc(C2H5)Br2 + Zn(C2H5)2 → Sc(C2H5)2Br + Zn(C2H5)Br", "what": "Exchange of ligands in the gas: Br on Sc changes places with C2H5 on the Zn of Zn(C2H5)2.", "about": "One reaction of two uncharged molecules in the gas. The first is a precursor for atomic layer or chemical vapour deposition, a fragment of one or the product of its earlier exchanges, and the other a co-reactant, etchant, by-product or radical that it may meet. Such reactions run where doses overlap, and are only analogues of those on a surface. The reaction was listed by rule, so the same pair may react faster in another way, and its molecules may never have been made. Each is taken as a monomer, though some, such as BH3 and many of Al's, dimerise. Formulas show which atoms are joined, and no multiple bonds.", "method": {"program": "PySCF 2.15.1, in Gaussian basis sets with density fitting. Elements beyond Kr have scalar-relativistic core potentials, and lighter ones no relativity.", "search": "The learned potential OrbMol-v2 searched each molecule's shapes, conformers and spins. It sought the path from random guesses with the bonds half made, and by drawing the free molecules together, and followed each saddle down on both sides. Isomers of one complex are taken to interconvert freely.", "structures": "The lowest few forms of each molecule and the lowest path's saddles were relaxed in ωB97X-D3(BJ), in def2-TZVP with def2-SVP on C and H. So were that path's intermediates, and the reactants' complex and the deepest one where the potential binds them by over 34 kJ/mol, in one whole spin. That functional also gave the harmonic vibrations (by finite differences), the dipoles, the Mayer bond orders and the Hirshfeld charges, whose free atoms are spherical, spin-restricted Hartree–Fock ones.", "energies": "Single points on those structures in def2-TZVPD, with no counterpoise correction. ωB97M-V is the main method, and each molecule has the spin that is lowest in it. Open shells are unrestricted, and so is a singlet saddle, pair's complex or molecule with a partly filled d shell, where ωB97X-D3(BJ) finds that lower. Those states were tested for stability only in that functional, from which the others start. The d⁰ molecules of Cr, Ru and Os were tested too, unless a doubt says otherwise, but are taken as open shells only where all four functionals prefer that by 8 kJ/mol or more, since exact exchange favours it. Other singlet molecules are restricted and untested. r²SCAN has no exact exchange, and usually puts barriers too low. Spin–orbit coupling is left out, but for the levels of free O, OH and halogen atoms, which are from separate first-order PBE0 runs in our DFT code.", "CCSD(T)": "On restricted Hartree–Fock orbitals with a frozen core, in def2-TZVPP, plus MP2's change on going to def2-QZVPP. It isn't extrapolated to a complete basis. Transition metals' outer s and p shells, and the d shells of Ga to Br and In to I, are correlated in these valence bases with no counterpoise correction, which overbinds their saddles and complexes (by up to 26 kJ/mol, or 39%, in a few tests in MP2).", "thermal_terms": "Ideal gases at 1 bar, of rigid rotors with unscaled harmonic vibrations, each in one conformer. The entropy of modes under about 100 cm⁻¹ is damped by Grimme's formula. All the methods share these terms.", "rates": "Transition-state theory from the free reactants over each saddle, with Eckart's tunnelling. That is in series with their meeting, as hard spheres 5 Å across, and with the products' parting, by detailed balance with such a meeting (or for a single product, with its falling apart at kT/h). They're forward rates, in the limit of high pressure, with any complex in a steady state. An error of 10 kJ/mol changes one eightfold at 300 °C. The shared entropies' error can be tenfold too, and isn't in the spread."}, "known_errors": ["Against measurements on small molecules, ωB97M-V missed three of our five marks. Its reaction enthalpies are off by 7 kJ/mol on average (8%) in 27 cases with no transition metal, which passed, and by 20 (24%) in 14 with one, which missed. Its 16 rates of abstraction are off threefold on average, which passed. Its 12 other rates are off twentyfold, and their changes between like cases by 106%, which missed. The worst are its only two of transition metals: Ti(NMe2)4 with NH3 is ten million times too slow, for no known reason, and Fe(CO)4 with H2, which changes spin, 20,000 times too fast. Its 20 activation energies are off by 7 kJ/mol (42%), which missed. In that order CCSD(T), which lacks that Ti case, is off by 6%, 16%, elevenfold, eightfold and 21%. Four more cases have no calculated rate. Nearly all the rates are of silanes and germanes, and none is of Mo, W, Ru, Rh or Ir, nor of an exchange between centres, a silylation, an addition to an oxo or a transfer of O.", "In 47 random cases with a rate, most of them small, a separate search from other random starts gave one over ten times higher in 1 (2%), by 300,000 times, and over ten times lower in 2.", "DFT refines only the potential's lowest saddle for a stage, unless that fails. "], "molecules": {"Sc(C2H5)Br2": {"spin": "singlet", "reacting_bonds": ["Sc–Br 2.45 Å, order 1.01"], "charges_e": ["Sc +0.55"], "dipole_D": 3.17, "symmetry_number": 1}, "Zn(C2H5)2": {"spin": "singlet", "reacting_bonds": ["Zn–C 1.96 Å, order 0.97"], "charges_e": ["Zn +0.48"], "dipole_D": 0.13, "symmetry_number": 2}, "Sc(C2H5)2Br": {"spin": "singlet", "reacting_bonds": ["Sc–C 2.14 Å, order 0.98"], "charges_e": ["Sc +0.52"], "dipole_D": 3.29, "symmetry_number": 2}, "Zn(C2H5)Br": {"spin": "singlet", "reacting_bonds": ["Zn–Br 2.24 Å, order 1.04"], "charges_e": ["Zn +0.48"], "dipole_D": 2.51, "symmetry_number": 1}}, "reaction_enthalpy_at_298_K_kJ_mol": {"ωB97M-V": 46.9, "PW6B95-D3(BJ)": 46.8, "PBE0-D3(BJ)": 47.5, "r²SCAN-D4": 48.5, "CCSD(T)": 52.6, "range": "5.8 kJ/mol, 12% of their mean size", "signs": "agree"}, "of_which_zero_point_kJ_mol": -3.6, "reaction_entropy_at_298_K_J_mol_K": -4.7, "ωB97M-V_reaction_free_energy_at_1_bar_kJ_mol": {"100 °C": 48.7, "200 °C": 49.1, "300 °C": 49.5, "400 °C": 49.9}, "paths": [{"whole_spin": "singlet", "tries": 100, "path": "The lowest found. A lower one may exist.", "stages": [{"no_barrier": "On the potential the free products can fall together into the reactants' complex with no barrier. ωB97X-D3(BJ) single points at 24 places on that approach, from +3 to -217 kJ/mol over those molecules in their lowest spins, show none over 4 kJ/mol, though one between two of them wouldn't show, and that functional and basis tend to bind more than ωB97M-V does."}], "lowest_complexes_found": [{"what": "the reactants' complex", "enthalpy_over_the_free_reactants_at_298_K_kJ_mol": {"ωB97M-V": -125.0, "PW6B95-D3(BJ)": -133.1, "PBE0-D3(BJ)": -129.0, "r²SCAN-D4": -128.8, "range": "8.1 kJ/mol, 6% of their mean size", "signs": "agree"}, "entropy_at_298_K_J_mol_K": -210.9, "parting": ["Sc–Br 2.51 Å, order 0.90", "Zn–C 2.27 Å, order 0.38"], "forming": ["Sc–C 2.20 Å, order 0.73", "Zn–Br 2.76 Å, order 0.22"], "other_bonds_between_the_two": ["Sc–Zn 2.61 Å, order 0.16", "Sc–C 2.61 Å, order 0.20", "Sc–H 2.24 Å, order 0.13", "C–Zn 2.22 Å, order 0.45"], "charge_on_the_first_reactants_atoms_e": -0.13}]}], "rates": {"no_saddle": "The methods enter only by the reaction's free energy, so their agreement says nothing of the rate's error.", "°C": [100, 200, 300, 400], "log10_rate_constant_cm3_per_molecule_and_s": {"ωB97M-V": [-16.4, -15.0, -14.1, -13.4], "PW6B95-D3(BJ)": [-16.4, -15.0, -14.0, -13.4], "PBE0-D3(BJ)": [-16.5, -15.1, -14.1, -13.4], "r²SCAN-D4": [-16.7, -15.2, -14.2, -13.5], "CCSD(T)": [-17.2, -15.6, -14.6, -13.8], "range": [0.8, 0.6, 0.6, 0.4]}, "ωB97M-V_log10_chance_per_collision": [-6.8, -5.4, -4.5, -3.9], "ωB97M-V_limited_at_300_°C_by": "the products' parting, so this is only a ceiling, and the need to line up can make the real rate far lower"}, "run_times": ["search over shapes, conformers and spins, with the learned potential OrbMol-v2, 4 runs (9 to 16 atoms): 22 to 99 s each on 4 vCPUs (AMD EPYC).", "ωB97X-D3(BJ) relaxations and vibrations, and single points in four functionals, in PySCF, 3 runs (10 to 16 atoms): 303 to 965 s each on 8 vCPUs (AMD EPYC, Intel Xeon).", "ωB97X-D3(BJ) relaxations and vibrations, and single points in four functionals, in PySCF (9 atoms): 320 s on 4 vCPUs (AMD EPYC).", "search for a reaction's path, with the learned potential OrbMol-v2 (25 atoms): 826 s on 16 vCPUs (AMD EPYC).", "ωB97X-D3(BJ) single points along a path, in PySCF (25 atoms): 982 s on 16 vCPUs (AMD EPYC).", "ωB97X-D3(BJ) relaxation of a complex, its vibrations, and single points in four functionals, in PySCF (25 atoms): 3,619 s on 16 vCPUs (AMD EPYC).", "CCSD(T) in a triple-zeta basis, and MP2 in that and a quadruple-zeta one, in PySCF, 3 runs (9 to 15 atoms): 474 to 1,568 s each on 16 vCPUs (AMD EPYC, Intel Xeon).", "CCSD(T) in a triple-zeta basis, and MP2 in that and a quadruple-zeta one, in PySCF (16 atoms): 2,580 s on 32 vCPUs (AMD EPYC)."]}